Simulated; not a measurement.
{"formula": "Cs3ScF6", "space_group": "P2_1/c", "property": "orbital make-up of the electronic states", "method": {"name": "r²SCAN, with Löwdin's projections of the states", "program": "our DFT code", "known_error": "In our tests on 61 crystals, our DFT code and VASP agreed within 0.05 eV on a centre and 1 point on a share nine times in ten, but another choice of orbitals often changes a share by 10 to 60% of itself, and typically moves a centre by 0.1 eV, or by 0.3 for an early metal's d and 0.7 for a metal's p."}, "notes": ["Our DFT code projects the states on free atoms' orbitals, made orthogonal by Löwdin's method, and our own script averages over energy, so counts and shares are approximate.", "A shell's centre is the mean energy of the middle 80% of its filled states, over all its element's atoms, and its marks are the means around their 10% and 90% points. Its count includes its share of the bonds, so a formally empty shell has one too.", "What a shell has below the lowest energy that is counted, as in the 2s bands of N, O and F, is left out, so its count can be short.", "Energies are from the valence-band top, and states are counted down to −12 eV, or −17 for Cs 5p. A shell may have gaps between its marks, so its centre is a mean and needn't be a level. Weight in a distant band can pull a mark far out, and the centre too.", "The shares of the highest filled and the lowest empty state are means over any states that are degenerate with them. Those within 0.3 eV can differ, since a flatter band nearby can outweigh that state.", "The empty d shell of Cs isn't projected on, so the other atoms' shares take in part of that weight.", "The d shell of Sc is wide enough to take in part of the neighbours' states, so its weight in the filled states can be too high.", "These states are calculated without spin–orbit coupling, which would split Cs 5p.", "The remaining notes are on the crystal's structure and ground state.", "The gap of a halide in r²SCAN is typically 25 to 35% too narrow, by our tests."], "caution": "Some of these results are doubtful; see the notes after them.", "structure": {"cell": {"a": 6.819, "b": 6.786, "c": 11.867, "beta": 126.41}, "sites": [["Cs", "2a", 0, 0, 0], ["Cs", "4e", 0.2437, 0.0271, 0.7524], ["Sc", "2d", 0.5, 0, 0.5], ["F", "4e", 0.2327, 0.1848, 0.4601], ["F", "4e", 0.2742, 0.7675, 0.449], ["F", "4e", 0.3781, 0.0263, 0.298]], "relaxed_in": "r²SCAN", "starting_structure": "a guess, made by putting other elements into a known structure and scaling its cell"}, "values": {"filled_shells": {"Cs 5p": {"electrons_per_atom": 5.9, "centre_eV": -4.63, "lower_mark_eV": -5.0, "upper_mark_eV": -3.5}, "Sc 3d": {"electrons_per_atom": 1.0, "centre_eV": -1.38, "lower_mark_eV": -2.1, "upper_mark_eV": -1.1}, "F 2p": {"electrons_per_atom": 5.7, "centre_eV": -0.77, "lower_mark_eV": -1.6, "upper_mark_eV": -0.1}}, "shares_within_0.3_eV_of_the_valence_band_top_percent": {"F 2p": 96, "the rest": 4}, "shares_within_0.3_eV_of_the_conduction_band_bottom_percent": {"Sc 3d": 2, "F 2p": 1, "the rest": 97}, "shares_of_the_highest_filled_state_percent": {"F 2p": 96, "the rest": 4}, "shares_of_the_lowest_empty_state_percent": {"the rest": 100}}, "ground_state": {"method": "r²SCAN", "program": "our DFT code", "energy_above_hull_meV_per_atom": 0, "magnetic_order": "none"}, "notes_on_the_results": {"notes": ["The highest energy at which Cs 5p holds most of the states is −4.18 eV, and the next band begins 2.40 eV above that.", "The rest of the states lies in shells that aren't named, such as most elements' outer s, or in no orbital, as between the atoms. At the conduction-band bottom it is so large that the named shells are a poor description. Most metals' empty p shells aren't projected on, so their neighbours' counts and shares take in part of that weight."]}, "run_times": {"this_property": ["Our DFT code, r²SCAN single point with density of states (20 atoms, 48 k-points, 384-point k-mesh for the density of states): 42 s on 16 vCPUs (Intel Xeon)."]}}